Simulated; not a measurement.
{"material": "C2/m Ga₄GeO₈(20-1) on P6₃/mmc BaAgP(0001)", "family": "junctions of semiconductors and insulators", "design": {"substrate": "BaAgP", "film": "Ga4GeO8", "fit": 1}, "method": "One abrupt interface between two stoichiometric slabs in vacuum, at 0 K, with the film strained to the substrate. Indices are on the axes of each space group's standard setting. Each crystal was relaxed beforehand in r²SCAN+rVV10 in VASP. The learned potential PET-MAD ranked its faces and endings, and with D3 chose the arrangement, and but for magnetic metals and some other magnets set the film's thinning and inner displacements and each slab's far face, which DFT holds as they are. r²SCAN+rVV10 in our DFT code (PAW, 480 eV, dipole correction) relaxed up to 6 Å on each side of the interface, and the same atoms of each slab alone, for up to three pairs of endings. The values are those of the pair with the highest work of separation less the cost of its two cuts, which is the potential's less what the bare slabs gain in DFT. Band edges are those of the unstrained bulk crystals in HSE06, plus any spin–orbit shift from r²SCAN in VASP, lined up by the atoms' potentials in each slab's middle, and followed to the interface along any field there.", "check_against_measurements": {"summary": "The valence offsets were compared with published measurements on 103 pairs, whatever face was measured, and the conduction offsets on 40, many of them derived from measured gaps. They were 0.91 and 0.93 eV off (root mean square). Half of the valence offsets were within 0.38 eV, but 19 missed by over 1 eV, and the worst by 3.9 eV. Sorted afterwards, those with a face that is said to be made neutral by a partly filled plane, or with a warning of a field, did no better than predicting no change, and those with a gap of over 6 eV were about 1.2 eV off. The work and the dipole are unchecked. About a fifth of the library was added after this comparison: most of its magnets, ordered alloys and semimetals, every crystal of over 24 atoms, and those with Pr, Nd or a noble gas.", "properties": {"valence offset": {"bar": "missed, with a mean error in a change of 0.92 eV, against a bar of 0.35 and 1.76 for predicting no change", "least_change_taken_as_resolved": "0.95 eV"}, "conduction offset": {"bar": "missed, with a mean error in a change of 0.70 eV, against a bar of 0.35 and 1.42 for predicting no change", "least_change_taken_as_resolved": "0.95 eV"}}}, "known_limit": "Our DFT code often warns that a k-mesh, which is shifted off Γ, lacks the crystal's symmetry. For 107 bulk crystals with that warning, the HSE06 gaps were within 0.1 eV of VASP's. Its effect on the slabs is untested.", "warnings": ["Nothing tests how far the two crystals would react in time, or whether this interface could be grown. Other faces, endings or oxygen contents can give very different values."], "caution": "Some of these results are doubtful; see the notes after them.", "substrate": {"formula": "BaAgP", "space_group": "P6_3/mmc", "lattice_lengths_A": [4.484, 4.484, 8.865], "face": "(0001)", "cells_in_the_ending": 2, "outer_planes_before_relaxing": "Ba, Ag₂P₂ at 2.2 Å", "on_the_relaxed_bare_face": "each element's outermost atom lies at a depth of 0.0 Å for Ba, 1.6 Å for Ag and 1.7 Å for P", "hse06_gap_eV": 0.73, "r2scan_rvv10_gap_without_spin_orbit_coupling_eV": 0.39, "spin_orbit_coupling_included": true, "bare_ionisation_energy_eV": 1.64, "bare_electron_affinity_eV": 0.91}, "film": {"formula": "Ga4GeO8", "space_group": "C2/m", "lattice_lengths_A": [12.183, 3.007, 9.402], "face": "(20-1)", "cells_in_the_ending": 1, "outer_planes_before_relaxing": "O, Ga at 1.0 Å, GaO₂ at 2.2 Å, O at 2.6 Å", "on_the_relaxed_bare_face": "each element's outermost atom lies at a depth of 0.0 Å for O, 0.9 Å for Ga and 3.1 Å for Ge", "note": "The lattice lengths are the unstrained crystal's, and the bare levels the strained film's.", "hse06_gap_eV": 4.25, "r2scan_rvv10_gap_without_spin_orbit_coupling_eV": 3.02, "spin_orbit_coupling_included": true, "bare_ionisation_energy_eV": 10.1, "bare_electron_affinity_eV": 5.85}, "fit": "3 cells of Ga₄GeO₈(20-1) on 4 of BaAgP(0001), with [132] along [1-210], in 69.6 Å² and 177 atoms; the film is strained by +0.6% and −0.6% in the plane and +0.3% along its normal", "values": {"valence_offset_eV": -4.95, "conduction_offset_eV": -1.44, "work_of_separation_J_per_m2": 0.83, "shortest_distance_across_A": 2.58, "interface_dipole_eV": 3.51, "alignment": "a broken gap (type III), with the lower conduction edge in Ga₄GeO₈ and the higher valence edge in BaAgP"}, "standard_errors": {"valence_offset_eV": 0.2, "conduction_offset_eV": 0.2, "interface_dipole_eV": 0.2}, "definitions": {"valence_offset_eV": "The film's valence edge less the substrate's.", "conduction_offset_eV": "The film's conduction edge less the substrate's.", "work_of_separation_J_per_m2": "The energy to part the interface into two relaxed slabs, with the film still strained.", "shortest_distance_across_A": "The shortest distance between an atom of the substrate and one of the film.", "interface_dipole_eV": "How far joining raises the film's levels against the substrate's, from where a common vacuum level puts them.", "standard_errors": "Rough allowances for tied endings, a field in a slab, charge in r²SCAN's bands or a semimetal's gap on the k-mesh. They aren't statistical, and leave out the method's own error."}, "search": ["the learned potential PET-MAD, with D3's dispersion, relaxed 32 placings, and has a work of separation of 1.18 J/m² for this one", "BaAgP(0001) is made neutral by a partly filled outer plane, and ends, before relaxing and in 2 cells of its face, in Ba, Ag₂P₂ at 2.2 Å", "Ga₄GeO₈ ends, before relaxing and in one cell of its face, in O, Ga at 1.0 Å, GaO₂ at 2.2 Å, O at 2.6 Å"], "other_endings": [], "bonding": "shortest distance across 2.58 Å (O–Ba, the film's atom first); contacts within 1.17 times their covalent radii and 0.7 Å of both atoms' shortest: O–Ba 4.3 per nm² at 2.58–2.79 Å, Ga–Ba 1.4 per nm² at 3.41 Å", "structure": {"cell_A": [[4.484, 7.766, 0.0], [-8.967, 0.0, 0.0], [0.0, 0.0, 56.0]], "symbols": "Ba Ag P Ag P Ba Ba Ag P Ag P Ba Ba Ag P Ag P Ba Ba Ag P Ag P Ba Ba Ag P Ag P Ba Ba Ag P Ag P Ba Ba Ag P Ag P Ba Ba Ag P Ag P Ba Ba Ag P Ag P Ba Ba Ag P Ag P Ba O Ga O O Ga O Ge O Ga O O Ga O O Ga O O Ga O Ge O Ga O O Ga O O Ga O O Ga O Ge O Ga O O Ga O O Ga O O Ga O Ge O Ga O O Ga O O Ga O O Ga O Ge O Ga O O Ga O O Ga O O Ga O Ge O Ga O O Ga O O Ga O O Ga O Ge O Ga O O Ga O O Ga O O Ga O Ge O Ga O O Ga O O Ga O O Ga O Ge O Ga O O Ga O", "substrate_atoms": 60, "positions_from_the_learned_potential_A": [[-4.49, 0.08, 6.63], [-2.24, 1.42, 8.53], [-2.24, 6.47, 8.32], [-4.49, 5.01, 8.27], [-4.48, 2.54, 8.67], [-0.0, 7.72, 10.69], [-2.24, 3.93, 10.66], [-2.24, 6.47, 12.89], [-2.24, 1.29, 12.89], [-4.48, 2.59, 12.89], [-4.48, 5.18, 12.89], [-4.48, -0.0, 15.11], [-2.24, 3.88, 15.11], [-2.24, 1.29, 17.33], [-2.24, 6.47, 17.33], [-4.48, 5.18, 17.33], [-4.48, 2.59, 17.33], [-4.48, -0.0, 19.54], [-2.24, 3.88, 19.54], [-2.24, 6.47, 21.76], [-2.24, 1.29, 21.76], [-4.48, 2.59, 21.76], [-4.48, 5.18, 21.76], [-4.48, 0.05, 24.06], [-2.24, 3.84, 24.04], [-2.24, 1.19, 26.37], [-2.25, 6.43, 25.98], [-4.48, 5.28, 26.16], [-4.48, 2.62, 26.22], [-2.25, 3.99, 28.31], [-0.0, 0.08, 6.63], [-6.72, 1.42, 8.53], [2.24, 6.47, 8.32], [-0.0, 5.01, 8.27], [-0.0, 2.54, 8.67], [-4.49, 7.72, 10.69], [2.24, 3.93, 10.66], [2.24, 6.47, 12.89], [-6.73, 1.29, 12.89], [0.0, 2.59, 12.89], [0.0, 5.18, 12.89], [0.0, 0.0, 15.11], [2.24, 3.88, 15.11], [-6.73, 1.29, 17.33], [2.24, 6.47, 17.33], [0.0, 5.18, 17.33], [0.0, 2.59, 17.33], [0.0, 0.0, 19.54], [2.24, 3.88, 19.54], [2.24, 6.47, 21.76], [-6.73, 1.29, 21.76], [0.0, 2.59, 21.76], [0.0, 5.18, 21.76], [-0.01, 0.05, 24.06], [-6.73, 3.84, 24.03], [-6.72, 1.16, 26.35], [2.24, 6.44, 26.01], [-0.01, 5.28, 26.16], [-0.01, 2.62, 26.22], [2.24, 3.93, 28.16], [-6.76, 1.12, 49.37], [0.71, 1.29, 48.48], [-2.28, 2.84, 47.34], [-3.77, 7.59, 47.14], [-2.28, 6.3, 46.92], [-3.77, 5.09, 47.01], [-3.77, 3.35, 46.27], [-6.76, 1.67, 45.46], [-8.25, 0.53, 45.19], [-2.28, 6.84, 45.05], [-2.28, 3.9, 45.11], [-2.28, 5.32, 43.95], [-8.25, 0.67, 43.25], [-3.78, 5.37, 42.92], [-6.75, 0.73, 42.21], [-3.76, 2.29, 41.2], [-2.28, 7.02, 41.07], [-3.77, 5.63, 40.99], [-2.28, 4.47, 40.68], [-2.28, 2.75, 40.04], [-8.26, 1.02, 39.4], [-2.28, 7.63, 39.09], [-3.77, 6.25, 39.01], [-3.78, 3.22, 38.88], [-3.78, 4.77, 37.87], [-6.76, 0.13, 37.16], [-2.28, 4.83, 36.84], [-8.25, 0.22, 36.16], [0.71, 1.65, 34.96], [-3.77, 6.47, 35.0], [-2.28, 5.03, 34.94], [-3.77, 3.91, 34.53], [-6.76, 2.2, 33.82], [-6.76, 0.47, 33.06], [-3.77, 7.04, 33.16], [-2.28, 5.75, 32.86], [-2.28, 2.67, 32.73], [-2.28, 4.25, 31.72], [-3.75, 4.28, 30.64], [-0.78, 1.12, 49.37], [-2.28, 1.29, 48.48], [-5.27, 2.84, 47.34], [2.21, 7.59, 47.14], [-5.27, 6.3, 46.92], [2.21, 5.09, 47.01], [-6.76, 3.35, 46.27], [-0.78, 1.67, 45.46], [-2.28, 0.53, 45.19], [3.7, 6.84, 45.05], [-5.27, 3.9, 45.11], [-5.27, 5.32, 43.95], [-2.27, 0.67, 43.25], [2.2, 5.37, 42.92], [-0.77, 0.73, 42.21], [-6.75, 2.29, 41.2], [3.69, 7.02, 41.07], [2.21, 5.63, 40.99], [-5.27, 4.47, 40.68], [-5.26, 2.75, 40.04], [-2.28, 1.02, 39.4], [3.7, 7.63, 39.09], [2.21, 6.25, 39.01], [-6.77, 3.22, 38.88], [2.2, 4.77, 37.87], [-0.78, 0.13, 37.16], [-5.27, 4.83, 36.84], [-2.27, 0.21, 36.16], [-2.28, 1.65, 34.98], [2.21, 6.46, 35.0], [-5.27, 5.02, 34.94], [2.2, 3.91, 34.53], [-0.78, 2.19, 33.83], [-0.79, 0.46, 33.07], [2.2, 7.03, 33.15], [-5.26, 5.74, 32.84], [-5.26, 2.68, 32.71], [-5.24, 4.25, 31.68], [2.21, 4.32, 30.71], [-3.77, 1.12, 49.37], [-5.26, 1.29, 48.48], [0.71, 2.84, 47.34], [-0.78, 7.59, 47.14], [0.71, 6.3, 46.92], [-0.78, 5.09, 47.01], [-0.78, 3.35, 46.27], [-3.77, 1.67, 45.46], [-5.27, 0.53, 45.19], [0.71, 6.84, 45.05], [0.71, 3.9, 45.11], [0.71, 5.32, 43.95], [-5.26, 0.67, 43.25], [-0.79, 5.37, 42.92], [-3.76, 0.73, 42.21], [-0.77, 2.29, 41.2], [0.7, 7.02, 41.07], [-0.78, 5.63, 40.99], [0.71, 4.47, 40.68], [0.71, 2.75, 40.04], [-5.27, 1.02, 39.4], [0.71, 7.63, 39.09], [-0.78, 6.25, 39.01], [-0.79, 3.22, 38.88], [-0.79, 4.77, 37.87], [-3.77, 0.13, 37.16], [0.71, 4.83, 36.84], [-5.26, 0.22, 36.16], [-5.27, 1.65, 34.97], [-0.78, 6.47, 35.0], [0.71, 5.02, 34.94], [-0.79, 3.91, 34.54], [-3.77, 2.19, 33.83], [-3.77, 0.46, 33.07], [-0.78, 7.04, 33.16], [0.7, 5.74, 32.84], [0.7, 2.68, 32.71], [0.68, 4.25, 31.68], [-0.81, 4.28, 30.65]], "relaxed_positions_A": [[-4.49, 0.08, 6.63], [-2.24, 1.42, 8.53], [-2.24, 6.47, 8.32], [-4.49, 5.01, 8.27], [-4.48, 2.54, 8.67], [-0.0, 7.72, 10.69], [-2.24, 3.93, 10.66], [-2.24, 6.47, 12.89], [-2.24, 1.29, 12.89], [-4.48, 2.59, 12.89], [-4.48, 5.18, 12.89], [-4.48, 0.0, 15.11], [-2.24, 3.88, 15.11], [-2.24, 1.29, 17.33], [-2.24, 6.47, 17.33], [-4.48, 5.18, 17.33], [-4.48, 2.59, 17.33], [-4.48, 0.0, 19.54], [-2.24, 3.88, 19.54], [-2.24, 6.47, 21.76], [-2.24, 1.29, 21.76], [-4.48, 2.59, 21.76], [-4.48, 5.18, 21.76], [-4.48, 0.05, 24.03], [-2.26, 3.84, 24.01], [-2.2, 1.2, 26.38], [-2.27, 6.42, 26.07], [-4.5, 5.29, 26.19], [-4.5, 2.6, 26.25], [-2.27, 3.99, 28.3], [-0.0, 0.08, 6.63], [-6.72, 1.42, 8.53], [2.24, 6.47, 8.32], [-0.0, 5.01, 8.27], [-0.0, 2.54, 8.67], [-4.49, 7.72, 10.69], [2.24, 3.93, 10.66], [2.24, 6.47, 12.89], [-6.73, 1.29, 12.89], [0.0, 2.59, 12.89], [0.0, 5.18, 12.89], [0.0, 0.0, 15.11], [2.24, 3.88, 15.11], [-6.73, 1.29, 17.33], [2.24, 6.47, 17.33], [0.0, 5.18, 17.33], [0.0, 2.59, 17.33], [0.0, 0.0, 19.54], [2.24, 3.88, 19.54], [2.24, 6.47, 21.76], [-6.73, 1.29, 21.76], [0.0, 2.59, 21.76], [0.0, 5.18, 21.76], [-0.0, 0.05, 24.04], [-6.75, 3.84, 24.0], [-6.66, 1.17, 26.36], [2.21, 6.44, 26.04], [-0.02, 5.3, 26.19], [-0.03, 2.61, 26.25], [2.22, 3.94, 28.17], [-6.76, 1.13, 49.39], [0.71, 1.3, 48.5], [-2.28, 2.85, 47.35], [-3.77, 7.6, 47.16], [-2.28, 6.3, 46.93], [-3.77, 5.1, 47.03], [-3.77, 3.35, 46.29], [-6.76, 1.67, 45.47], [-8.26, 0.54, 45.21], [-2.28, 6.85, 45.06], [-2.28, 3.91, 45.13], [-2.28, 5.33, 43.96], [-8.25, 0.67, 43.26], [-3.78, 5.38, 42.94], [-6.75, 0.74, 42.23], [-3.76, 2.29, 41.22], [-2.29, 7.03, 41.09], [-3.77, 5.64, 41.0], [-2.28, 4.48, 40.7], [-2.28, 2.76, 40.06], [-8.26, 1.03, 39.42], [-2.28, 7.64, 39.11], [-3.77, 6.25, 39.03], [-3.78, 3.22, 38.9], [-3.78, 4.77, 37.89], [-6.76, 0.13, 37.18], [-2.28, 4.84, 36.85], [-8.25, 0.22, 36.16], [0.71, 1.65, 34.98], [-3.77, 6.47, 35.02], [-2.28, 5.02, 34.94], [-3.77, 3.9, 34.59], [-6.76, 2.19, 33.83], [-6.76, 0.46, 33.07], [-3.77, 7.03, 33.16], [-2.28, 5.72, 32.89], [-2.28, 2.69, 32.74], [-2.28, 4.25, 31.71], [-3.75, 4.29, 30.65], [-0.78, 1.13, 49.39], [-2.28, 1.3, 48.5], [-5.27, 2.85, 47.35], [2.21, 7.6, 47.16], [-5.27, 6.3, 46.93], [2.21, 5.1, 47.03], [-6.76, 3.35, 46.29], [-0.78, 1.67, 45.47], [-2.28, 0.54, 45.21], [3.7, 6.85, 45.06], [-5.27, 3.91, 45.13], [-5.27, 5.33, 43.96], [-2.27, 0.67, 43.26], [2.2, 5.38, 42.94], [-0.78, 0.74, 42.23], [-6.75, 2.29, 41.22], [3.69, 7.03, 41.09], [2.2, 5.64, 41.0], [-5.27, 4.48, 40.7], [-5.27, 2.76, 40.06], [-2.28, 1.03, 39.42], [3.7, 7.64, 39.11], [2.21, 6.25, 39.03], [-6.77, 3.22, 38.9], [2.2, 4.77, 37.89], [-0.78, 0.13, 37.18], [-5.27, 4.84, 36.85], [-2.27, 0.22, 36.16], [-2.28, 1.65, 34.99], [2.21, 6.46, 35.01], [-5.27, 5.02, 34.93], [2.2, 3.9, 34.59], [-0.78, 2.19, 33.84], [-0.78, 0.45, 33.08], [2.21, 7.02, 33.15], [-5.26, 5.72, 32.87], [-5.26, 2.69, 32.73], [-5.24, 4.24, 31.67], [2.2, 4.31, 30.71], [-3.77, 1.13, 49.39], [-5.27, 1.3, 48.5], [0.71, 2.85, 47.35], [-0.78, 7.6, 47.16], [0.71, 6.3, 46.93], [-0.78, 5.1, 47.03], [-0.78, 3.35, 46.29], [-3.77, 1.67, 45.47], [-5.27, 0.54, 45.21], [0.71, 6.85, 45.06], [0.71, 3.91, 45.13], [0.71, 5.33, 43.96], [-5.26, 0.67, 43.26], [-0.79, 5.38, 42.94], [-3.76, 0.74, 42.23], [-0.77, 2.29, 41.22], [0.7, 7.03, 41.09], [-0.78, 5.64, 41.0], [0.71, 4.48, 40.7], [0.71, 2.76, 40.06], [-5.27, 1.03, 39.42], [0.71, 7.64, 39.11], [-0.78, 6.25, 39.03], [-0.79, 3.22, 38.9], [-0.79, 4.77, 37.89], [-3.77, 0.13, 37.18], [0.71, 4.84, 36.85], [-5.26, 0.22, 36.16], [-5.27, 1.65, 34.98], [-0.78, 6.47, 35.02], [0.71, 5.02, 34.93], [-0.79, 3.9, 34.6], [-3.77, 2.19, 33.84], [-3.77, 0.45, 33.08], [-0.78, 7.03, 33.16], [0.7, 5.72, 32.87], [0.7, 2.69, 32.73], [0.68, 4.24, 31.67], [-0.81, 4.29, 30.65]], "largest_force_eV_per_A": 0.034}, "notes_on_the_results": {"warnings": ["The slab of BaAgP carries a field, by which its levels are put 0.13 eV higher at the interface than in its middle. The values are less sure for that.", "Alone, the slab of BaAgP has states deep in its gap, as a face that isn't fully reconstructed does. Its bare levels, the dipole and the work may therefore be far from a real surface's, and so may the line-up where the crystals hardly bond.", "The slab of Ga₄GeO₈ carries a field, by which its levels are put 0.32 eV lower at the interface than in its middle. The values are less sure for that.", "In r²SCAN's narrower gaps the two crystals' bands overlap, so charge that passes between them may make the offsets too small."]}, "run_times": ["structure search with the learned potential PET-MAD and D3 (177 atoms): 566 s on 16 vCPUs (AMD EPYC).", "r²SCAN+rVV10 potentials and edges of a bulk crystal in our DFT code, 2 runs (6 to 13 atoms): 8 to 10 s each on 16 vCPUs (AMD EPYC, Intel Xeon).", "HSE06 band edges of a bulk crystal in our DFT code, 2 runs (6 to 13 atoms): 8 to 13 s each on 16 vCPUs (AMD EPYC, Intel Xeon).", "r²SCAN+rVV10 relaxation of a slab in our DFT code, 2 runs (117 to 177 atoms): 60 to 608 s each on 16 vCPUs (AMD EPYC, Intel Xeon).", "r²SCAN+rVV10 single point of a slab in our DFT code (177 atoms): 1,572 s on 60 vCPUs (AMD EPYC).", "r²SCAN+rVV10 relaxation of a slab in our DFT code (60 atoms): 287 s on 16 vCPUs (AMD EPYC).", "r²SCAN+rVV10 single point of a slab in our DFT code (60 atoms): 580 s on 16 vCPUs (Intel Xeon).", "r²SCAN+rVV10 single point of a slab in our DFT code (117 atoms): 88 s on 16 vCPUs (AMD EPYC)."]}